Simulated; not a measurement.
{"property": "segregation of a dopant, solute or vacancy to a planar fault", "host": "TaSi2", "host_structure": "C40", "fault": "stacking fault on (0 0 0 1), with a shift of 1/6[2 -1 -1 0]", "guest": "O on a site of Si", "series": ["Guests on sites of Si at the stacking fault on (0 0 0 1), with a shift of 1/6[2 -1 -1 0] in C40 TaSi2"], "definition": "A segregation energy is that of the cell with the guest at a site, less that with it at the reference, 12.1 Å from the fault's middle. A negative one means that the fault binds the guest.", "method": "r²SCAN, with plane waves and PAW, in a fixed periodic cell of 144 sites, in which the faults lie 26 Å apart and the guest 9.6 Å from its images. The learned potential PET-MAD, which knows no charge, relaxed 15 starts, with the guest or its neighbours pushed off each site. r²SCAN relaxed every atom, from each ideal site and from a form off it, keeping each start's symmetry. The plane waves faded out smoothly about a cutoff of 540 eV, with Gaussian smearing of 0.2 eV, and energies are taken to zero width. It was relaxed on 3×3×1 k-points, and its energy is on 8×8×2. The DFT code's search for lower electronic states ran on each final structure, on the coarser mesh, and included magnetic ones. PBEsol and RPBE repeated the main sites as single points on r²SCAN's structures, at 510 and 510 eV. The structures were scaled by 0.998 for PBEsol and 1.011 for RPBE, which brings the pure host to that functional's own volume. There is no spin–orbit coupling, and no vibration or temperature. Neighbours are listed out to 3.11 Å, or to 1.22 times the nearest one's distance if that is more.", "known_errors": "These segregation energies haven't been checked against measurements. Wider or longer cells, or denser k-meshes, moved the energies of ten substitutional solutes in nonmagnetic elemental metals by 0.005 eV (5%) on average, and at most by 0.02. Larger cells weren't tried in compounds. A search with three times the starts and no symmetry changed one of 13 cases drawn at random, none of them an interstitial, by over 0.01 eV. That was Ni in TiN, by 0.06, which can leave its site in several directions. A metal's expansion is an estimate, corrected by the finer mesh's stress and a guessed stiffness, and can differ by 0.05 Å from its relaxed structure's.", "doubts": ["Some of these results are doubtful; see the notes after them."], "segregation_energy_on_the_site_nearest_the_fault's_middle_eV": {"r2SCAN": 0.066, "PBEsol": -0.037, "RPBE": -0.014}, "agreement": "The methods disagree on the sign. They span 0.103, or 264% of their mean size.", "lowest_site_near_the_fault": {"height_ang": 1.13, "segregation_energy_eV": {"r2SCAN": -0.268, "PBEsol": -0.233, "RPBE": -0.223}}, "sites": [{"height_ang": -1.11, "segregation_energy_eV": {"r2SCAN": 0.066, "PBEsol": -0.037, "RPBE": -0.014}, "r2SCAN": {"without_the_guest": {"neighbours_ang": "2 Si at 2.553, 1 Si at 2.600, 1 Ta at 2.623, 1 Ta at 2.635, 1 Ta at 2.698, 1 Ta at 2.718, 1 Si at 2.848, 1 Ta at 2.861, 1 Si at 2.885", "bader_charge_e": -0.46}, "neighbours_ang": "1 Si at 1.831, 1 Ta at 2.121, 1 Ta at 2.244, 1 Si at 2.670, 1 Si at 2.694, 1 Si at 2.770, 1 Si at 2.876, 1 Ta at 3.042", "move_off_the_site_ang": 0.68, "bader_charge_e": -1.39, "segregation_on_the_coarser_mesh_eV": 0.137}}, {"height_ang": 1.13, "segregation_energy_eV": {"r2SCAN": -0.268, "PBEsol": -0.233, "RPBE": -0.223}, "r2SCAN": {"without_the_guest": {"neighbours_ang": "2 Si at 2.601, 1 Ta at 2.662, 1 Ta at 2.677, 1 Si at 2.707, 2 Ta at 2.745, 2 Si at 2.784, 1 Ta at 2.783", "bader_charge_e": -0.48}, "neighbours_ang": "1 Si at 1.731, 1 Ta at 2.082, 1 Ta at 2.256, 1 Ta at 2.262, 1 Ta at 2.999", "move_off_the_site_ang": 1.49, "bader_charge_e": -1.52, "segregation_on_the_coarser_mesh_eV": -0.245}}, {"height_ang": -3.31, "segregation_energy_eV": {"r2SCAN": -0.139}, "r2SCAN": {"without_the_guest": {"neighbours_ang": "1 Si at 2.538, 1 Si at 2.553, 1 Si at 2.574, 1 Ta at 2.582, 1 Ta at 2.606, 2 Ta at 2.713, 1 Ta at 2.849, 1 Si at 2.850, 1 Si at 2.858", "bader_charge_e": -0.48}, "neighbours_ang": "1 Si at 1.705, 1 Ta at 2.236, 1 Ta at 2.242, 1 Si at 2.508, 1 Si at 2.779, 1 Si at 2.784, 1 Si at 2.839", "move_off_the_site_ang": 1.04, "bader_charge_e": -1.51, "segregation_on_the_coarser_mesh_eV": -0.132}}, {"height_ang": -12.06, "segregation_energy_eV": {"r2SCAN": -0.011}, "r2SCAN": {"without_the_guest": {"neighbours_ang": "2 Si at 2.549, 2 Ta at 2.604, 1 Si at 2.622, 2 Ta at 2.724, 1 Ta at 2.825, 2 Si at 2.828", "bader_charge_e": -0.47}, "neighbours_ang": "1 Si at 1.675, 1 Ta at 2.238, 1 Ta at 2.282, 2 Si at 2.676, 1 Si at 2.758, 1 Si at 2.814", "move_off_the_site_ang": 1.08, "bader_charge_e": -1.53, "segregation_on_the_coarser_mesh_eV": 0.024}}, {"height_ang": 12.11, "role": "the reference", "stands_at_eV": 0.0, "r2SCAN": {"without_the_guest": {"neighbours_ang": "2 Si at 2.550, 2 Ta at 2.604, 1 Si at 2.623, 2 Ta at 2.724, 1 Ta at 2.825, 2 Si at 2.827", "bader_charge_e": -0.47}, "neighbours_ang": "1 Si at 1.709, 1 Ta at 2.037, 1 Ta at 2.311, 1 Ta at 2.382, 1 Si at 2.850, 1 Si at 2.946", "move_off_the_site_ang": 1.33, "bader_charge_e": -1.52}}], "change_in_the_fault's_energy_for_each_percent_of_those_sites_mJ_per_m2": {"about": "It's an estimate for dilute guests spread at random, with no segregation. One part sums the energies on the 3 atomic planes of Si nearest the fault, and is uncertain by about 0.5, from the reference alone. The other is from the fault's own stress, as each per cent changes the lattice by +0.047%, taken as alike along all axes.", "r2SCAN": -3.1, "its_parts": {"from_the_sites": -5.5, "from_the_lattice": 2.5}}, "relaxation_volume_at_the_reference_from_the_cell's_pressure_r2SCAN_ang3": 3.0, "clean_fault_r2SCAN": {"energy_mJ_per_m2": 368, "expansion_along_the_normal_ang": 0.12, "volume_for_each_site_ang3": 14.46}, "perfect_crystal_r2SCAN": {"space_group": "P6_222 (180)", "unstrained_cell_to_which_the_indices_refer": {"a_ang": 4.776, "b_ang": 4.776, "c_ang": 6.558, "alpha": 90.0, "beta": 90.0, "gamma": 120.0}, "bulk_modulus_at_fixed_shape_and_sites_GPa": 196}, "structures_r2SCAN": {"about": "The atoms are those nearest the guest, in Å from it, with z along the fault's normal.", "cell_ang": [[9.552, 0.0, 0.0], [-4.776, 8.273, 0.0], [-1.194, 2.068, 26.35]], "at_a_height_of_-1.11_ang": ["O 0.000 0.000 0.000", "Si -0.445 -1.761 0.230", "Ta 1.967 -0.773 0.187", "Ta 0.738 1.106 -1.808", "Si -1.727 -0.095 -2.035", "Si 0.769 -0.065 2.581", "Si 0.833 -1.729 -1.998", "Si 1.950 2.094 0.291", "Ta -2.919 -0.830 0.208", "Si -1.622 -1.477 2.431", "Ta -1.645 1.259 2.565", "Si -2.726 1.978 0.282", "Ta -0.428 3.391 0.230", "Si -1.595 2.467 -1.875", "Si 0.711 2.562 2.467", "Si 3.166 -0.068 -1.941", "Ta -1.604 -2.848 -1.893", "Ta 0.751 -2.832 2.441", "Si 1.920 -3.714 0.272", "Ta 3.140 1.260 2.484", "Ta -0.417 -0.860 -4.117", "Si 3.159 -1.521 2.487", "Si 4.333 0.469 0.280", "Si 3.131 2.501 -1.931", "Si -0.449 1.873 -4.083", "Si 1.995 0.562 -4.084", "Ta -4.026 1.236 -1.919", "Si 0.750 -4.222 -1.918"], "at_the_reference": ["O 0.000 0.000 0.000", "Si 0.183 -1.647 -0.419", "Ta 0.026 -0.096 2.035", "Ta -2.287 -0.107 -0.313", "Ta 2.360 -0.099 -0.314", "Si -1.140 0.662 -2.527", "Si 1.241 -0.832 -2.539", "Si -0.031 2.589 1.847", "Si -2.280 1.326 1.887", "Si 2.464 1.317 1.903", "Si 0.097 -2.806 1.890", "Si 2.373 -1.514 1.901", "Si -2.209 2.581 -0.282", "Si -2.392 -1.514 1.902", "Ta 1.240 1.966 -2.533", "Si 2.349 2.583 -0.275", "Ta -1.155 -2.187 -2.515", "Si -2.370 -2.832 -0.287", "Si 2.397 -2.838 -0.286", "Ta 0.058 4.051 -0.287", "Si -1.134 3.225 -2.435", "Si -1.172 0.666 4.136", "Si -3.534 -0.860 -2.475", "Si 1.244 -0.874 4.130", "Si 3.623 0.648 -2.474", "Si 1.236 -3.507 -2.479", "Ta 1.223 1.944 4.104"]}, "notes_on_the_results": {"doubts": ["An atom moved by 1.5 Å, so a defect has left the site by which it's listed.", "The guest lies 1.33 Å off its site at the reference, and not every direction was tried at each site. "]}, "run_times": ["r²SCAN relaxation of the perfect crystal, in the DFT code (9 atoms): 55 s on 8 vCPUs (AMD EPYC).", "a search of a boundary's structures on the learned potential PET-MAD (36 atoms): 29 s on 16 vCPUs (AMD EPYC).", "r²SCAN relaxation of a fault, with single points of it and of the perfect crystal, in the DFT code (36 atoms): 494 s on 16 vCPUs (AMD EPYC).", "a search of a guest's sites and forms on the learned potential PET-MAD (144 atoms): 73 s on 16 vCPUs (AMD EPYC).", "r²SCAN runs of the wide cell without a guest, in the DFT code (144 atoms): 397 s on 32 vCPUs (Intel Xeon).", "r²SCAN runs of the wide cell without a guest, in the DFT code (144 atoms): 1,024 s on 16 vCPUs (Intel Xeon).", "r²SCAN relaxation and single point of a guest at one site, in the DFT code, 10 runs (144 atoms): 75 to 92 s each on one H100.", "PBEsol search for the perfect crystal's volume, in the DFT code (9 atoms): 19 s on 8 vCPUs (AMD EPYC).", "PBEsol single points on r²SCAN's structures, in the DFT code, 3 runs (144 atoms): 39 to 44 s each on one H100.", "RPBE search for the perfect crystal's volume, in the DFT code (9 atoms): 19 s on 8 vCPUs (AMD EPYC).", "RPBE single points on r²SCAN's structures, in the DFT code, 3 runs (144 atoms): 39 s each on one H100."]}